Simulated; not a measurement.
{"material": "P4mm BaTiO₃(100) on P-3m1 SrZn₂As₂(10-11)", "family": "junctions of semiconductors and insulators", "design": {"substrate": "SrZn2As2", "film": "BaTiO3", "fit": 1}, "method": "One abrupt interface between two stoichiometric slabs in vacuum, at 0 K, with the film strained to the substrate. Indices are on the axes of each space group's standard setting. Each crystal was relaxed beforehand in r²SCAN+rVV10 in VASP. The learned potential PET-MAD ranked its faces and endings, and with D3 chose the arrangement, and but for magnetic metals and some other magnets set the film's thinning and inner displacements and each slab's far face, which DFT holds as they are. r²SCAN+rVV10 in our DFT code (PAW, 480 eV, dipole correction) relaxed up to 6 Å on each side of the interface, and the same atoms of each slab alone, for up to three pairs of endings. The values are those of the pair with the highest work of separation less the cost of its two cuts, which is the potential's less what the bare slabs gain in DFT. Band edges are those of the unstrained bulk crystals in HSE06, plus any spin–orbit shift from r²SCAN in VASP, lined up by the atoms' potentials in each slab's middle, and followed to the interface along any field there.", "check_against_measurements": {"summary": "The valence offsets were compared with published measurements on 103 pairs, whatever face was measured, and the conduction offsets on 40, many of them derived from measured gaps. They were 0.91 and 0.93 eV off (root mean square). Half of the valence offsets were within 0.38 eV, but 19 missed by over 1 eV, and the worst by 3.9 eV. Sorted afterwards, those with a face that is said to be made neutral by a partly filled plane, or with a warning of a field, did no better than predicting no change, and those with a gap of over 6 eV were about 1.2 eV off. The work and the dipole are unchecked. About a fifth of the library was added after this comparison: most of its magnets, ordered alloys and semimetals, every crystal of over 24 atoms, and those with Pr, Nd or a noble gas.", "properties": {"valence offset": {"bar": "missed, with a mean error in a change of 0.92 eV, against a bar of 0.35 and 1.76 for predicting no change", "least_change_taken_as_resolved": "0.95 eV"}, "conduction offset": {"bar": "missed, with a mean error in a change of 0.70 eV, against a bar of 0.35 and 1.42 for predicting no change", "least_change_taken_as_resolved": "0.95 eV"}}}, "warnings": ["Nothing tests how far the two crystals would react in time, or whether this interface could be grown. Other faces, endings or oxygen contents can give very different values."], "caution": "Some of these results are doubtful; see the notes after them.", "substrate": {"formula": "SrZn2As2", "space_group": "P-3m1", "lattice_lengths_A": [4.202, 4.202, 7.247], "face": "(10-11)", "cells_in_the_ending": 1, "outer_planes_before_relaxing": "Zn, SrAs at 0.9 Å, As at 1.2 Å, Zn at 1.9 Å", "on_the_relaxed_bare_face": "each element's outermost atom lies at a depth of 0.0 Å for Zn, 0.1 Å for As and 0.3 Å for Sr", "hse06_gap_eV": 1.09, "r2scan_rvv10_gap_without_spin_orbit_coupling_eV": 0.73, "spin_orbit_coupling_included": true, "bare_ionisation_energy_eV": 3.84, "bare_electron_affinity_eV": 2.75}, "film": {"formula": "BaTiO3", "space_group": "P4mm", "lattice_lengths_A": [3.976, 3.976, 4.038], "face": "(100)", "cells_in_the_ending": 1, "outer_planes_before_relaxing": "TiO₂, BaO at 2.0 Å", "on_the_relaxed_bare_face": "each element's outermost atom lies at a depth of 0.0 Å for O, 0.1 Å for Ti and 1.9 Å for Ba", "note": "The lattice lengths are the unstrained crystal's, and the bare levels the strained film's.", "hse06_gap_eV": 3.28, "r2scan_rvv10_gap_without_spin_orbit_coupling_eV": 2.21, "spin_orbit_coupling_included": true, "bare_ionisation_energy_eV": 7.32, "bare_electron_affinity_eV": 4.04}, "fit": "4 cells of BaTiO₃(100) on 2 of SrZn₂As₂(10-11), with [001] along [1-210], in 68.2 Å² and 170 atoms; the film is strained by +4.1% and +2.0% in the plane and −1.7% along its normal", "values": {"valence_offset_eV": -3.47, "conduction_offset_eV": -1.28, "work_of_separation_J_per_m2": 1.2, "shortest_distance_across_A": 2.29, "interface_dipole_eV": 0.01, "alignment": "a broken gap (type III), with the lower conduction edge in BaTiO₃ and the higher valence edge in SrZn₂As₂"}, "standard_errors": {"valence_offset_eV": 0.2, "conduction_offset_eV": 0.2, "interface_dipole_eV": 0.2}, "definitions": {"valence_offset_eV": "The film's valence edge less the substrate's.", "conduction_offset_eV": "The film's conduction edge less the substrate's.", "work_of_separation_J_per_m2": "The energy to part the interface into two relaxed slabs, with the film still strained.", "shortest_distance_across_A": "The shortest distance between an atom of the substrate and one of the film.", "interface_dipole_eV": "How far joining raises the film's levels against the substrate's, from where a common vacuum level puts them.", "standard_errors": "Rough allowances for tied endings, a field in a slab, charge in r²SCAN's bands or a semimetal's gap on the k-mesh. They aren't statistical, and leave out the method's own error."}, "search": ["the learned potential PET-MAD, with D3's dispersion, relaxed 32 placings of 2 pairs of endings, and has a work of separation of 1.29 J/m² for this one", "SrZn₂As₂ ends, before relaxing and in one cell of its face, in Zn, SrAs at 0.9 Å, As at 1.2 Å, Zn at 1.9 Å", "BaTiO₃ ends, before relaxing and in one cell of its face, in TiO₂, BaO at 2.0 Å"], "other_endings": ["in the same DFT with BaTiO₃ ending in BaO, TiO₂ at 2.0 Å, which ranks 0.44 J/m² behind: valence offset −2.92 eV, conduction offset −0.72 eV, dipole −2.72 eV and work of separation 0.76 J/m², with a bare ionisation energy of 4.04 eV for BaTiO₃ and O–Zn nearest across (its joined cell's furthest atom, of Zn, moved 0.54 Å; less sure, for a field in a slab)"], "bonding": "shortest distance across 2.29 Å (O–Zn, the film's atom first); contacts within 1.17 times their covalent radii and 0.7 Å of both atoms' shortest: O–Sr 10.3 per nm² at 2.49–2.90 Å, Ti–As 5.9 per nm² at 2.76–2.80 Å, Ti–Sr 1.5 per nm² at 3.19 Å", "structure": {"cell_A": [[4.202, 0.0, 0.0], [0.0, 16.219, 0.0], [0.0, 0.0, 53.76]], "symbols": "Zn As Sr As Zn Zn As Sr As Zn Zn As Sr As Zn Zn As Sr As Zn Zn As Sr As Zn Zn As Sr As Zn Zn As Sr As Zn Zn As Sr As Zn Zn As Sr As Zn Zn As Sr As Zn Zn As Sr As Zn Zn As Sr As Zn Zn As Sr As Zn Zn As Sr As Zn Ba O Ti O O Ba O Ti O O Ba O Ti O O Ba O Ti O O Ba O Ti O O Ba O Ti O O Ba O Ti O O Ba O Ti O O Ba O Ti O O Ba O Ti O O Ba O Ti O O Ba O Ti O O Ba O Ti O O Ba O Ti O O Ba O Ti O O Ba O Ti O O Ba O Ti O O Ba O Ti O O Ba O Ti O O Ba O Ti O O", "substrate_atoms": 70, "positions_from_the_learned_potential_A": [[4.2, 2.88, 6.9], [2.1, 4.11, 7.05], [4.19, 6.38, 7.24], [4.19, 0.54, 7.44], [2.1, 1.65, 8.36], [2.1, 4.52, 9.57], [4.2, 5.74, 10.31], [2.1, 8.04, 10.54], [2.1, 2.23, 10.78], [0.0, 3.44, 11.49], [4.2, 6.19, 12.82], [2.1, 7.38, 13.58], [2.1, 1.58, 13.78], [4.2, 3.88, 13.98], [2.1, 5.07, 14.74], [2.1, 7.83, 16.07], [2.1, 0.91, 16.84], [0.0, 3.21, 17.04], [2.1, 5.51, 17.24], [0.0, 6.7, 18.0], [2.1, 1.35, 19.33], [0.0, 2.54, 20.09], [2.1, 4.84, 20.29], [4.2, 7.15, 20.49], [0.0, 0.23, 21.25], [4.2, 2.98, 22.58], [2.18, 4.22, 23.28], [0.09, 6.53, 23.58], [4.11, 0.67, 23.72], [1.99, 1.85, 24.34], [2.31, 4.67, 25.73], [0.39, 5.86, 26.58], [3.65, 16.11, 27.47], [1.99, 2.32, 26.74], [4.16, 3.55, 27.3], [2.1, 10.99, 6.9], [4.2, 12.22, 7.05], [2.09, 14.49, 7.24], [2.09, 8.65, 7.44], [4.2, 9.76, 8.36], [0.0, 12.63, 9.57], [2.1, 13.84, 10.31], [4.2, 16.14, 10.54], [4.2, 10.34, 10.78], [2.1, 11.54, 11.49], [2.1, 14.3, 12.82], [0.0, 15.49, 13.58], [0.0, 9.69, 13.78], [2.1, 11.99, 13.98], [0.0, 13.18, 14.74], [4.2, 15.94, 16.07], [0.0, 9.02, 16.84], [2.1, 11.32, 17.04], [4.2, 13.62, 17.24], [2.1, 14.81, 18.0], [4.2, 9.46, 19.33], [2.1, 10.65, 20.09], [-0.0, 12.95, 20.29], [2.1, 15.26, 20.49], [2.1, 8.33, 21.25], [2.1, 11.09, 22.58], [4.13, 12.32, 23.29], [2.01, 14.64, 23.56], [2.2, 8.79, 23.74], [0.12, 9.95, 24.4], [4.0, 12.81, 25.73], [1.71, 14.03, 26.55], [2.73, 7.99, 27.51], [0.13, 10.49, 26.81], [2.16, 11.74, 27.34], [3.29, 11.95, 46.79], [0.98, 14.07, 46.86], [1.22, 13.94, 45.0], [3.07, 14.02, 44.99], [1.07, 12.05, 44.98], [3.25, 11.95, 42.99], [1.01, 14.07, 43.0], [1.23, 13.92, 41.06], [3.04, 14.04, 41.06], [1.05, 12.07, 41.06], [3.25, 11.96, 39.11], [1.01, 14.07, 39.11], [1.23, 13.92, 37.15], [3.04, 14.04, 37.15], [1.05, 12.07, 37.15], [3.25, 11.96, 35.2], [1.01, 14.07, 35.2], [1.26, 13.92, 33.27], [3.08, 14.01, 33.25], [1.06, 12.07, 33.22], [3.27, 12.0, 31.24], [1.13, 14.1, 31.28], [1.43, 13.97, 29.36], [3.21, 14.18, 29.35], [1.24, 12.13, 29.35], [3.29, 16.0, 46.79], [0.98, 1.91, 46.86], [1.22, 1.78, 45.0], [3.07, 1.85, 44.99], [1.07, 16.1, 44.98], [3.25, 16.01, 42.99], [1.01, 1.9, 43.0], [1.23, 1.75, 41.06], [3.04, 1.88, 41.06], [1.05, 16.12, 41.06], [3.25, 16.01, 39.11], [1.01, 1.9, 39.11], [1.23, 1.75, 37.15], [3.04, 1.88, 37.15], [1.05, 16.12, 37.15], [3.25, 16.01, 35.2], [1.01, 1.9, 35.2], [1.25, 1.76, 33.29], [3.07, 1.87, 33.27], [1.1, 16.12, 33.26], [3.35, 16.01, 31.33], [1.09, 1.91, 31.32], [1.4, 1.81, 29.45], [3.18, 1.79, 29.49], [1.17, 16.17, 29.23], [3.29, 3.84, 46.79], [0.98, 5.96, 46.86], [1.22, 5.83, 45.0], [3.07, 5.91, 44.99], [1.07, 3.94, 44.98], [3.25, 3.85, 42.99], [1.01, 5.96, 43.0], [1.23, 5.81, 41.06], [3.04, 5.93, 41.06], [1.05, 3.96, 41.06], [3.25, 3.85, 39.11], [1.01, 5.96, 39.11], [1.23, 5.81, 37.15], [3.04, 5.93, 37.15], [1.05, 3.96, 37.15], [3.25, 3.85, 35.2], [1.01, 5.96, 35.2], [1.18, 5.82, 33.28], [3.0, 5.92, 33.23], [1.04, 3.97, 33.24], [3.23, 3.85, 31.3], [0.88, 5.97, 31.25], [1.05, 5.76, 29.35], [2.81, 6.01, 29.29], [0.91, 3.9, 29.35], [3.29, 7.89, 46.79], [0.98, 10.01, 46.86], [1.22, 9.89, 45.0], [3.07, 9.96, 44.99], [1.07, 7.99, 44.98], [3.25, 7.9, 42.99], [1.01, 10.01, 43.0], [1.23, 9.86, 41.06], [3.04, 9.99, 41.06], [1.05, 8.02, 41.06], [3.25, 7.9, 39.11], [1.01, 10.01, 39.11], [1.23, 9.86, 37.15], [3.04, 9.99, 37.15], [1.05, 8.02, 37.15], [3.25, 7.9, 35.2], [1.01, 10.01, 35.2], [1.19, 9.88, 33.28], [2.99, 9.97, 33.23], [1.01, 8.01, 33.24], [3.13, 7.88, 31.3], [0.85, 9.99, 31.3], [1.02, 9.87, 29.43], [2.8, 9.84, 29.39], [0.79, 8.04, 29.17]], "relaxed_positions_A": [[4.2, 2.88, 6.9], [2.1, 4.11, 7.05], [4.19, 6.38, 7.24], [4.19, 0.54, 7.44], [2.1, 1.65, 8.36], [2.1, 4.52, 9.57], [4.2, 5.74, 10.31], [2.1, 8.04, 10.54], [2.1, 2.23, 10.78], [0.0, 3.44, 11.49], [4.2, 6.19, 12.82], [2.1, 7.38, 13.58], [2.1, 1.58, 13.78], [4.2, 3.88, 13.98], [2.1, 5.07, 14.74], [2.1, 7.83, 16.07], [2.1, 0.91, 16.84], [0.0, 3.21, 17.04], [2.1, 5.51, 17.24], [0.0, 6.7, 18.0], [2.1, 1.35, 19.33], [0.0, 2.54, 20.09], [2.1, 4.84, 20.29], [4.2, 7.15, 20.49], [0.0, 0.23, 21.25], [4.2, 2.98, 22.58], [2.17, 4.21, 23.31], [0.1, 6.54, 23.56], [4.1, 0.66, 23.74], [1.98, 1.83, 24.32], [2.31, 4.69, 25.73], [0.37, 5.85, 26.62], [3.7, 16.16, 27.4], [1.9, 2.31, 26.75], [4.07, 3.53, 27.32], [2.1, 10.99, 6.9], [4.2, 12.22, 7.05], [2.09, 14.49, 7.24], [2.09, 8.65, 7.44], [4.2, 9.76, 8.36], [0.0, 12.63, 9.57], [2.1, 13.84, 10.31], [4.2, 16.14, 10.54], [4.2, 10.34, 10.78], [2.1, 11.54, 11.49], [2.1, 14.3, 12.82], [0.0, 15.49, 13.58], [0.0, 9.69, 13.78], [2.1, 11.99, 13.98], [0.0, 13.18, 14.74], [4.2, 15.94, 16.07], [0.0, 9.02, 16.84], [2.1, 11.32, 17.04], [4.2, 13.62, 17.24], [2.1, 14.81, 18.0], [4.2, 9.46, 19.33], [2.1, 10.65, 20.09], [0.0, 12.95, 20.29], [2.1, 15.26, 20.49], [2.1, 8.33, 21.25], [2.1, 11.09, 22.58], [4.13, 12.31, 23.32], [2.0, 14.64, 23.54], [2.2, 8.78, 23.76], [0.12, 9.94, 24.39], [4.0, 12.82, 25.73], [1.72, 14.02, 26.58], [2.69, 8.03, 27.45], [0.2, 10.47, 26.83], [2.23, 11.71, 27.34], [3.28, 11.97, 46.79], [0.98, 14.09, 46.86], [1.21, 13.96, 45.0], [3.06, 14.04, 44.99], [1.06, 12.06, 44.97], [3.25, 11.97, 42.98], [1.0, 14.09, 42.99], [1.22, 13.94, 41.06], [3.04, 14.06, 41.06], [1.05, 12.09, 41.06], [3.24, 11.98, 39.1], [1.0, 14.08, 39.1], [1.22, 13.94, 37.15], [3.04, 14.06, 37.15], [1.05, 12.09, 37.15], [3.24, 11.98, 35.19], [1.0, 14.08, 35.19], [1.26, 13.94, 33.24], [3.08, 14.02, 33.26], [1.05, 12.08, 33.23], [3.26, 12.02, 31.23], [1.13, 14.12, 31.29], [1.44, 13.97, 29.33], [3.22, 14.16, 29.35], [1.24, 12.13, 29.36], [3.28, 16.02, 46.79], [0.98, 1.93, 46.86], [1.21, 1.8, 45.0], [3.06, 1.87, 44.99], [1.06, 16.12, 44.97], [3.25, 16.03, 42.98], [1.0, 1.92, 42.99], [1.22, 1.77, 41.06], [3.04, 1.9, 41.06], [1.05, 16.14, 41.06], [3.24, 16.03, 39.1], [1.0, 1.92, 39.1], [1.22, 1.77, 37.15], [3.04, 1.9, 37.15], [1.05, 16.14, 37.15], [3.24, 16.03, 35.19], [1.0, 1.92, 35.19], [1.25, 1.77, 33.27], [3.07, 1.89, 33.27], [1.09, 16.13, 33.27], [3.35, 16.02, 31.31], [1.1, 1.92, 31.32], [1.42, 1.81, 29.43], [3.2, 1.8, 29.49], [1.17, 16.18, 29.24], [3.28, 3.86, 46.79], [0.98, 5.98, 46.86], [1.21, 5.85, 45.0], [3.06, 5.93, 44.99], [1.06, 3.96, 44.97], [3.25, 3.87, 42.98], [1.0, 5.98, 42.99], [1.22, 5.83, 41.06], [3.04, 5.95, 41.06], [1.05, 3.98, 41.06], [3.24, 3.87, 39.1], [1.0, 5.98, 39.1], [1.22, 5.83, 37.15], [3.04, 5.95, 37.15], [1.05, 3.98, 37.15], [3.24, 3.87, 35.19], [1.0, 5.98, 35.19], [1.18, 5.84, 33.25], [3.0, 5.93, 33.24], [1.03, 3.98, 33.24], [3.24, 3.87, 31.29], [0.89, 5.98, 31.27], [1.05, 5.77, 29.33], [2.81, 6.02, 29.28], [0.94, 3.92, 29.36], [3.28, 7.91, 46.79], [0.98, 10.03, 46.86], [1.21, 9.91, 45.0], [3.06, 9.98, 44.99], [1.06, 8.01, 44.97], [3.25, 7.92, 42.98], [1.0, 10.03, 42.99], [1.22, 9.88, 41.06], [3.04, 10.01, 41.06], [1.05, 8.04, 41.06], [3.24, 7.92, 39.1], [1.0, 10.03, 39.1], [1.22, 9.88, 37.15], [3.04, 10.01, 37.15], [1.05, 8.04, 37.15], [3.24, 7.92, 35.19], [1.0, 10.03, 35.19], [1.19, 9.9, 33.26], [2.99, 9.99, 33.23], [1.01, 8.03, 33.24], [3.13, 7.9, 31.28], [0.85, 10.01, 31.3], [1.02, 9.89, 29.43], [2.81, 9.86, 29.4], [0.81, 8.05, 29.19]], "largest_force_eV_per_A": 0.022}, "notes_on_the_results": {"warnings": ["The slab of BaTiO₃ carries a field, by which its levels are put 0.15 eV lower at the interface than in its middle. The values are less sure for that.", "In the slab of BaTiO₃, the elements' potentials have shifted from the bulk's by amounts that differ by 0.62 eV, and their mean places its edges.", "In r²SCAN's narrower gaps the two crystals' bands overlap, so charge that passes between them may make the offsets too small."]}, "run_times": ["structure search with the learned potential PET-MAD and D3 (170 atoms): 348 s on 16 vCPUs (AMD EPYC).", "r²SCAN+rVV10 potentials and edges of a bulk crystal in our DFT code, 2 runs (5 atoms): 5 to 7 s each on 16 vCPUs (AMD EPYC, Intel Xeon).", "HSE06 band edges of a bulk crystal in our DFT code, 2 runs (5 atoms): 7 to 14 s each on 16 vCPUs (AMD EPYC, Intel Xeon).", "r²SCAN+rVV10 relaxation of a slab in our DFT code (170 atoms): 2,975 s on 16 vCPUs (AMD EPYC).", "r²SCAN+rVV10 single point of a slab in our DFT code (170 atoms): 3,566 s on 16 vCPUs (AMD EPYC).", "r²SCAN+rVV10 relaxation of a slab in our DFT code, 4 runs (70 to 170 atoms): 106 to 907 s each on 16 vCPUs (AMD EPYC, Intel Xeon).", "r²SCAN+rVV10 single point of a slab in our DFT code, 4 runs (70 to 170 atoms): 89 to 405 s each on 16 vCPUs (AMD EPYC, Intel Xeon)."]}